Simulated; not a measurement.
{"formula": "NbTcP", "space_group": "Pnma", "property": "plasma frequency and Fermi velocity", "method": {"name": "r²SCAN", "program": "The DFT code and BoltzTraP2 26.3.1", "known_error": "In our tests on 28 metals, its plasma frequencies missed the measured ones by 13% in the median and were mostly too high, most of all in the magnets Fe and FeSn, at 1.7 and 2.6 times the measured."}, "notes": ["BoltzTraP2 interpolated the bands from 495 irreducible k-points. The sums over the Fermi surface are at 300 K, without spin–orbit coupling. The plasma frequency is Drude's, unscreened. All electrons are taken to have one mean free path λ, which isn't calculated. Correlations that make electrons heavier are left out."], "structure": {"cell": {"a": 6.243, "b": 3.815, "c": 7.282}, "sites": [["Nb", "4c", 0.0249, 0.25, 0.1759], ["Tc", "4c", 0.1547, 0.25, 0.5579], ["P", "4c", 0.2756, 0.25, 0.8724]], "relaxed_in": "r²SCAN", "starting_structure": "a guess, made by putting other elements into another crystal's structure, and relaxing or resizing it with learned potentials"}, "values": {"plasma_frequency_eV": 3.17, "rms_fermi_velocity_1e5_m_per_s": 2.91, "resistivity_times_mean_free_path_1e-16_ohm_m2": 15.5, "lowest_plasma_frequency_eV": 2.76, "highest_plasma_frequency_eV": 3.55, "resistivity_times_mean_free_path_along_best_axis_1e-16_ohm_m2": 13.0, "resistivity_times_mean_free_path_along_worst_axis_1e-16_ohm_m2": 20.4}, "ground_state": {"method": "r²SCAN", "program": "dft", "energy_above_hull_meV_per_atom": 0, "magnetic_order": "none"}, "notes_on_the_results": {"notes": ["The plasma frequency is 3.55 eV along c, 3.16 along a and 2.76 along b, with a root mean square of 3.17. On their own k-mesh, these sums have 0.66 states per eV and atom at the Fermi level.", "The resistivity times λ is 13.0 × 10⁻¹⁶ Ω m² along c, 14.7 along a and 20.4 along b, with a harmonic mean of 15.5."]}, "run_times": {"this_property": ["r²SCAN single point with band energies, 5 runs (12 atoms, 240 k-points): from 6 s (bands at 216 k-points) to 27 s (bands at 495 k-points) on 16 vCPUs, summing to 72 s.", "BoltzTraP2, band interpolation and Boltzmann transport, 3 runs (12 atoms, 8 bands): from 3 s (84 irreducible k-points) to 4 s (495 irreducible k-points) on 4 vCPUs (AMD EPYC), summing to 11 s.", "Together these used 20 vCPU-minutes."]}}